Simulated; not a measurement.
{"property": "how strain changes a point defect's energies", "host": "zinc-blende GaAs", "formula": "GaAs", "defect": "As on a site of Ga paired with Se on a site of As", "symbol": "As_Ga–Se_As", "method": "Plane-wave PAW DFT, in a supercell of 256 sites with one k-point away from Γ, Gaussian smearing of 0.01 eV and no symmetry, at 0 K and without vibrations, dispersion or spin–orbit coupling. Each charge starts from its own lowest site, structure and spin, which a search of many sites, rebonded shapes and random moves had found in r²SCAN and HSE06, without strain and with an older build. HSE06 relaxed the atoms to 0.005 eV/Å without strain, and to 0.01 at each strain of the series. DD-r²SCAN and r²SCAN each moved the atoms again, without strain. Each method has its own lattice and elastic constants, and its cutoff's middle is 390 eV in HSE06, 450 eV in DD-r²SCAN and 450 eV in r²SCAN. DD-r²SCAN is a dielectric-dependent global hybrid on r²SCAN, whose 8.6% of exact exchange is the inverse of r²SCAN's optical permittivity. G₀W₀ gives only the slope of the host's gap, on r²SCAN's orbitals and lattice and among 6×6×6 k-points, and warned that its gap or screening isn't converged. Each relaxed cell was searched for lower electronic states. A strained one starts from the unstrained structure and magnetic order, so another form may come lower under strain. Dipoles come from the stress less the perfect supercell's, averaged over the defect's own symmetry. Charged formation energies have Kumagai and Oba's correction, with r²SCAN's static permittivity and its slope in the strain. Their dipoles take the band edge's own slope, in place of the program's estimated offset.", "known_error": "Against measurements, and as a share of their mean size, HSE06 missed the volumes of 12 dopants in Si, Ge, GaAs and diamond by 20% on average, the pressure shifts of 16 levels in Si, Ge, GaAs and InP by 19%, and the traceless dipoles of 6 defects in Si and diamond by 26%, with every clear sign right. Most of those levels' shifts are largely the band's own. No other host was checked, and so no oxide or nitride.", "definitions": "Strain and stress are positive in tension. The conventional cell's a lies along x and its b in the plane of x and y, and tensors are listed as xx, yy, zz, yz, xz and xy. The elastic dipole is minus the formation energy's slope in the strain, with the atoms' chemical potentials fixed. The relaxation volume is that energy's slope in the pressure, where 1 Å³ is 6.24 meV/GPa. It's the crystal's change of volume at a fixed number of sites. An atom's listed neighbours are only its nearest, and may leave out bonds that are over about a tenth longer. A charged defect's values depend on where its electrons go, and have the Fermi level tied to the valence band's top unless they name the conduction band. Where a strain splits either edge, dipoles and slopes take its mean, while the series takes the highest valence state and the lowest conduction one. Under biaxial strain the crystal is a film on the named plane with a free face, and under uniaxial stress a bar along the named direction with free sides, both by linear elasticity. Slopes are for the printed orientation under each equivalent plane or direction. The series takes at each sign the one that lowers the energy most, as if the defect could turn.", "notes": [], "host_crystal": {"space_group": "F-43m", "a_b_c_Å": {"HSE06": [5.684, 5.684, 5.684], "DD-r²SCAN": [5.658, 5.658, 5.658], "r²SCAN": [5.668, 5.668, 5.668]}, "volume_per_atom_Å3": {"HSE06": 22.95, "DD-r²SCAN": 22.64, "r²SCAN": 22.76}, "bulk_modulus_GPa": {"HSE06": 72, "DD-r²SCAN": 75, "r²SCAN": 72}, "elastic_constants_in_HSE06_GPa": {"C11": 117, "C12": 50, "C44": 60}, "band_gap_eV": {"HSE06": 1.28, "DD-r²SCAN": 1.4, "r²SCAN": 0.96}, "gap_under_pressure_meV_per_GPa": {"HSE06": 117.0, "DD-r²SCAN": 113.9, "r²SCAN": 110.7, "G₀W₀": 123.9}, "dipole_to_add_per_unit_charge_for_the_conduction_band_in_HSE06_eV": [8.4, 8.4, 8.4, 0.0, 0.0, 0.0]}, "states": [{"charge": 1, "net_spin_μB": 0, "structure_in_HSE06": {"point_group_within_0.04_Å": "3m", "in_words": "One Se has 3 Ga at 2.46 Å, and lies 0.56 Å from a site of As, which in the perfect crystal has 4 neighbours at a mean 2.46 Å. One As has 3 As at 2.48 Å, and lies on a site of Ga, which in the perfect crystal has 4 neighbours at a mean 2.46 Å.", "nearest_atoms_Å": ["As -0.88 0.88 -0.88", "Se 0.88 -0.88 0.88", "Ga 2.11 -2.11 -0.86", "Ga -0.86 -2.11 2.11", "Ga 2.11 0.86 2.11", "As -2.35 -0.47 -2.35", "As -2.35 2.35 0.47", "As 0.47 2.35 -2.35"]}, "Bader_charges_and_volumes_in_HSE06": "Se -0.86 e and 30.7 Å³; As +0.19 e and 24.9 Å³; the perfect host's As -0.82 e and 29.4 Å³; the perfect host's Ga +0.82 e and 16.5 Å³", "elastic_dipole_eV": {"HSE06": [5.2, 5.2, 5.2, -4.6, 4.6, -4.6], "DD-r²SCAN": [5.6, 5.6, 5.6, -4.7, 4.7, -4.7], "r²SCAN": [5.6, 5.6, 5.6, -4.5, 4.5, -4.5]}, "relaxation_volume_Å3": {"HSE06": 11.5, "DD-r²SCAN": 11.9, "r²SCAN": 12.4}, "relaxation_volume_with_the_Fermi_level_at_the_conduction_band_Å3": {"HSE06": 30.2, "DD-r²SCAN": 30.1, "r²SCAN": 30.1}, "slopes_of_the_formation_energy": {"meV_per_%_of_biaxial_strain": {"(0 0 1), (0 1 0), (1 0 0)": {"HSE06": -59, "DD-r²SCAN": -64, "r²SCAN": -64}}, "meV_per_%_of_strain_under_uniaxial_stress": {"[1 1 0], [1 0 -1], [0 1 1]": {"HSE06": 18, "DD-r²SCAN": 17, "r²SCAN": 14}, "[1 -1 0], [0 1 -1], [1 0 1]": {"HSE06": -76, "DD-r²SCAN": -79, "r²SCAN": -77}}}}], "agreement_of_the_methods": "Each of the defect's volumes and slopes has 3 methods. Of the 5 that aren't close to zero, they agree on every sign, and their range is a median 8% of the largest size.", "series_in_HSE06": {"hydrostatic_pressure": {"volume_change_%": [-1.5, 0.0, 1.5], "pressure_GPa": [1.12, 0.0, -1.04], "band_gap_eV": [1.413, 1.285, 1.158], "charge_+1": {"change_in_formation_energy_meV": [77, 0, -76], "the_same_at_the_conduction_band_meV": [206, 0, -202], "mean_distance_from_Se_to_its_3_nearest_Ga_Å": [2.445, 2.456, 2.467], "mean_distance_from_As_to_its_3_nearest_As_Å": [2.471, 2.482, 2.492]}}, "biaxial_strain_on_(0 0 1)_unless_another_is_named": {"strain_%": [-2.0, -1.0, 0.0, 1.0, 2.0], "stress_GPa": [-2.67, -1.29, 0.0, 1.2, 2.32], "volume_change_per_unit_strain": 1.15, "band_gap_eV": [1.392, 1.342, 1.285, 1.114, 0.947], "rise_of_the_valence_top_beyond_its_mean_slope_meV": [82, 39, 0, 72, 141], "what_spin–orbit_coupling_would_add_to_that_rise_meV": [1, 1, 0, -29, -48], "charge_+1": {"change_in_formation_energy_meV": [173, 92, 0, 7, -0.0], "the_same_at_the_conduction_band_meV": [281, 149, 0, -164, -338], "mean_distance_from_Se_to_its_3_nearest_Ga_Å": [2.44, 2.448, 2.456, 2.465, 2.475], "mean_distance_from_As_to_its_3_nearest_As_Å": [2.466, 2.474, 2.482, 2.49, 2.497]}}, "uniaxial_stress_along_[1 1 0]_unless_another_is_named": {"strain_%": [-1.0, 0.0, 1.0], "stress_GPa": [-1.25, 0.0, 1.19], "volume_change_per_unit_strain": 0.56, "band_gap_eV": [1.27, 1.285, 1.2], "rise_of_the_valence_top_beyond_its_mean_slope_meV": [59, 0, 34], "what_spin–orbit_coupling_would_add_to_that_rise_meV": [-24, 0, -7], "charge_+1": {"direction": ["[1 1 0]", null, "[1 -1 0]"], "change_in_formation_energy_meV": [39, 0, -48], "the_same_at_the_conduction_band_meV": [24, 0, -133], "mean_distance_from_Se_to_its_3_nearest_Ga_Å": [2.449, 2.456, 2.458], "mean_distance_from_As_to_its_3_nearest_As_Å": [2.475, 2.482, 2.482]}}}, "run_times": ["HSE06 relaxation and search for lower states of the perfect supercell, in the DFT code (256 atoms): 90 s on one H200.", "HSE06 relaxation and search for lower states, in the DFT code (256 atoms): 112 s on one H100.", "HSE06 relaxations and searches for lower states under strain of the perfect supercell, in the DFT code, 4 runs (256 atoms): 169 to 311 s each on one H200.", "HSE06 relaxations and searches for lower states under strain, in the DFT code (256 atoms): 797 s on one H100.", "DD-r²SCAN relaxation and search for lower states of the perfect supercell, in the DFT code (256 atoms): 122 s on one H200.", "DD-r²SCAN relaxation and search for lower states, in the DFT code (256 atoms): 149 s on one H100.", "r²SCAN relaxation and search for lower states of the perfect supercell, in the DFT code (256 atoms): 281 s on 32 vCPUs (AMD EPYC).", "r²SCAN relaxation and search for lower states, in the DFT code (256 atoms): 699 s on 32 vCPUs (Intel Xeon 6975P-C)."]}